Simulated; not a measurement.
{"title": "Nb dissolved in ordered Ta₄N₃", "series": ["Guests in ordered Ta₄N₃, between the sites", "Guests in ordered Ta₄N₃, on the Ta site", "Nb in conducting nitrides, between the sites", "Nb in conducting nitrides, on a metal's site"], "method": "Plane-wave PAW DFT in our DFT code, in a neutral periodic cell of the ideal crystal, of fixed size, at 0 K, with no zero-point energy or spin–orbit coupling. The learned potential PET-MAD-S 1.6 proposed starting structures, and gives none of the values. r²SCAN relaxed them with quicker settings: a 2×2×2 k-mesh, a smearing of 0.2 eV, coarser grids, larger cores for a host's late metals, and plane waves that fade out around 390 eV. r²SCAN's energies are single points at those structures, on a 6×6×6 mesh (interpolated from a coarser one) with that cutoff at 510 eV and a search for lower electronic and magnetic states, and are extrapolated from a smearing of 0.1 eV to none. PBEsol, RPBE and optB86b-vdW gave single points on the coarse mesh, with spin only where r²SCAN has moments and with those structures stretched to each one's own lattice, and take r²SCAN's correction for the mesh. Tantalum has 13 valence electrons.", "definitions": "A solution energy is that of putting one guest atom in the crystal, and is positive where that costs energy. The guest comes from body-centred cubic Nb. A removed host atom joins its own pure element (body-centred cubic Ta; N₂ gas), so energies for different sites aren't for one equilibrium. A relaxation volume is by how much the defect would swell the crystal at a fixed shape (which the bulk modulus also assumes), from the cell's pressure. The strain energy is roughly what that swelling would take off the solution energy, and hasn't been taken off.", "known_errors": "These solution energies haven't been checked against measurements. In tests, a final mesh 1.6 times as dense moved 9 solution energies by 0.03 eV on average (0.9% of their size, and 0.06 eV at most). Cells of twice the size moved 15 solution energies by 0.05 eV on average (1.4% of their size, and 0.19 eV at most). VASP in our DFT code's place moved 9 solution energies by 0.01 eV on average (0.3% of their size, and 0.03 eV at most).", "host": {"name": "ordered Ta₄N₃", "structure": "Nb₄N₃ type, which is rock salt with ordered vacancies on a quarter of the nitrogen sites", "space_group": "I4/mmm (139)", "r²SCAN lattice constants, Å": [4.381, 4.381, 8.578], "r²SCAN bulk modulus, GPa": 324, "supercell": "112 sites, at least 12.26 Å from their images", "formation energy, eV per atom": {"r²SCAN": -1.06, "PBEsol": -1.1, "RPBE": -0.75, "optB86b-vdW": -1.09}, "r²SCAN mean Bader charges, e": {"Ta": 1.41, "N": -1.89}}, "sites": {"on the Ta site": {"solution energy, eV": {"against pure Ta": {"r²SCAN": -0.27, "PBEsol": -0.21, "RPBE": -0.25, "optB86b-vdW": -0.23}}, "agreement": "r²SCAN, PBEsol, RPBE and optB86b-vdW put it from -0.27 to -0.21 eV, a spread of 22% of r²SCAN's value.", "in r²SCAN": {"guest's nearest atoms' distances, Å": {"N": [2.22, 2.22, 2.22, 2.22, 2.3]}, "guest's Bader charge, e": 1.38, "guest's Bader volume, Å³": 12.5, "guest's moment, μB": 0.0, "relaxation volume, Å³": 0.3, "those distances in the perfect crystal, Å": {"N": [2.2, 2.2, 2.2, 2.2, 2.3]}, "guest's distance from the site, Å": 0.03, "largest move of a host atom, Å": 0.03, "strain energy of the fixed cell, eV": 0.0, "atoms around the guest (x y z from it, Å)": "N -2.22 0.00 0.13; N 2.22 0.00 0.13; N 0.00 2.22 0.13; N 0.00 -2.22 0.13; N 0.00 0.00 2.30; Ta 2.20 0.00 -2.01; Ta 0.00 -2.20 -2.01; Ta -2.20 0.00 -2.01; Ta 0.00 2.20 -2.01; Ta 2.18 -2.18 0.27; Ta -2.18 -2.18 0.27; Ta 2.18 2.18 0.27; Ta -2.18 2.18 0.27; Ta 0.00 2.19 2.27; Ta 0.00 -2.19 2.27; Ta 2.19 0.00 2.27; Ta -2.19 0.00 2.27", "each Wyckoff site's energy over the lowest, with the quicker settings, eV": [["4c", 0.17], ["4e", 0.0]]}}, "added, as an interstitial": {"solution energy, eV": {"r²SCAN": 8.93, "PBEsol": 8.76, "RPBE": 8.48, "optB86b-vdW": 8.57}, "agreement": "r²SCAN, PBEsol, RPBE and optB86b-vdW put it from 8.48 to 8.93 eV, a spread of 5% of r²SCAN's value.", "in r²SCAN": {"form": "The guest lies off the sites, 0.79 Å from the nearest. Empty or shared site: Ta (0.8 Å from the guest). An atom of Ta (2.4 Å from the guest) lies off the sites, 2.25 Å from an atom of N.", "guest's nearest atoms' distances, Å": {"N": [2.08, 2.08, 2.12, 2.62, 2.62], "Ta": [2.36, 2.63, 2.63, 2.68]}, "guest's Bader charge, e": 1.08, "guest's Bader volume, Å³": 11.6, "guest's moment, μB": 0.0, "relaxation volume, Å³": 21.4, "atoms around the guest (x y z from it, Å)": "N -0.36 -2.00 -0.42; N 2.00 0.36 -0.42; N -0.43 0.43 2.03; Ta -0.90 0.90 -1.98; N -2.54 0.40 -0.52; N -0.40 2.54 -0.52; Ta -0.40 -1.87 1.80; Ta 1.87 0.40 1.80; Ta 1.88 -1.88 -0.32; Ta -2.57 0.38 1.71; Ta -0.38 2.57 1.71; Ta -0.42 -1.77 -2.55; Ta 1.77 0.42 -2.55; Ta -2.57 -1.77 -0.27; Ta 1.77 2.57 -0.27", "strain energy of the fixed cell, eV": 0.35}}}, "notes_on_the_results": {"doubts": ["In r²SCAN this ideal crystal would gain by forming vacancies at any chemical potentials, so a real one probably differs from it, and nothing is given for an equilibrium."]}, "run_times": ["r²SCAN relaxation of the perfect supercell, in our DFT code (112 atoms): 73 s on 16 vCPUs (AMD EPYC).", "r²SCAN single points at the full cutoff, on the fine mesh with a search for lower electronic states, and on the coarse mesh, in our DFT code (112 atoms): 1,028 s on 16 vCPUs (AMD EPYC).", "single points in PBEsol, RPBE, optB86b-vdW, in our DFT code (112 atoms): 108 s on 8 vCPUs (AMD EPYC).", "relaxations of a reference crystal or molecule in each functional, in our DFT code, 8 runs (1 to 7 atoms): 5 to 128 s each on 8 vCPUs (AMD EPYC).", "a search for single sites' forms with the learned potential PET-MAD-S 1.6, which only proposes structures (112 atoms): 295 s on 4 vCPUs (Intel Xeon).", "r²SCAN relaxations of one site, in our DFT code (112 atoms): 532 s on 8 vCPUs (Intel Xeon 6975P-C).", "r²SCAN single points at the full cutoff, on the fine mesh with a search for lower electronic states, and on the coarse mesh, in our DFT code, 6 runs (112 to 113 atoms): 42 to 56 s each on one H100.", "single points in PBEsol, RPBE, optB86b-vdW, in our DFT code, 2 runs (112 to 113 atoms): 13 to 39 s each on one H100.", "a search for forms and paths with the learned potential PET-MAD-S 1.6, which only proposes structures, 2 runs (113 atoms): 4,105 to 4,531 s each on 8 vCPUs (AMD EPYC).", "a stretch of the search for the lowest path, which is many r²SCAN relaxations and elastic bands, in our DFT code, 2 runs (113 atoms): 549 to 574 s each on one H100."]}